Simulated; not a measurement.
{"formula": "La2Ge9", "space_group": "Pmmn", "property": "plasma frequency and Fermi velocity", "method": {"name": "r²SCAN", "program": "The DFT code and BoltzTraP2 26.3.1", "known_error": "In our tests on 28 metals, its plasma frequencies missed the measured ones by 13% in the median and were mostly too high, most of all in the magnets Fe and FeSn, at 1.7 and 2.6 times the measured."}, "notes": ["BoltzTraP2 interpolated the bands from 1386 irreducible k-points. The sums over the Fermi surface are at 300 K, without spin–orbit coupling. The plasma frequency is Drude's, unscreened. All electrons are taken to have one mean free path λ, which isn't calculated. Correlations that make electrons heavier are left out."], "values": {"plasma_frequency_eV": 3.48, "rms_fermi_velocity_1e5_m_per_s": 6.04, "resistivity_times_mean_free_path_1e-16_ohm_m2": 25.9, "lowest_plasma_frequency_eV": 1.67, "highest_plasma_frequency_eV": 4.5, "resistivity_times_mean_free_path_along_best_axis_1e-16_ohm_m2": 15.9, "resistivity_times_mean_free_path_along_worst_axis_1e-16_ohm_m2": 102}, "structure": {"origin_choice": 2, "cell": {"a": 3.982, "b": 9.844, "c": 12.573}, "sites": [["La", "2a", 0.25, 0.25, 0.1174], ["La", "2a", 0.25, 0.25, 0.6273], ["Ge", "2a", 0.25, 0.25, 0.8713], ["Ge", "4e", 0.25, 0.5598, 0.231], ["Ge", "4e", 0.25, 0.5725, 0.5221], ["Ge", "4e", 0.25, 0.5766, 0.0311], ["Ge", "4e", 0.25, 0.5889, 0.718]], "relaxed_in": "r²SCAN", "starting_structure": "a guess, made by putting other elements into another crystal's structure, and relaxing or resizing it with learned potentials"}, "ground_state": {"method": "r²SCAN", "program": "dft", "energy_above_hull_meV_per_atom": 73, "magnetic_order": "none"}, "notes_on_the_results": {"notes": ["The plasma frequency is 4.50 eV along b, 3.64 along a and 1.67 along c, with a root mean square of 3.48. On their own k-mesh, these sums have 0.28 states per eV and atom at the Fermi level.", "The resistivity times λ is 15.9 × 10⁻¹⁶ Ω m² along b, 23.2 along a and 102 along c, with a harmonic mean of 25.9."]}, "run_times": {"this_property": ["r²SCAN single point with band energies, 10 runs (22 atoms, 96 k-points): from 32 s (bands at 40 k-points) to 4.0 min (bands at 320 k-points) on 16 vCPUs (Intel Xeon), summing to 23 min.", "BoltzTraP2, band interpolation and Boltzmann transport, 5 runs (22 atoms, 9 bands): from 4 s (40 irreducible k-points) to 17 s (1,386 irreducible k-points) on 4 vCPUs (AMD EPYC), summing to 38 s.", "Together these used 6.3 vCPU-hours."]}}